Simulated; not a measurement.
{"formula": "Ra2Al2O5", "space_group": "Ima2", "property": "band gap", "method": {"name": "HSE06, without phonons or spin–orbit coupling, but for the values that name the coupling", "program": "dft", "known_error": "In our tests on 150 semiconductors to which it gave 1 to 4 eV, HSE06 missed the measured gap by 0.3 eV on average, and was up to about 1 eV too narrow in ionic ones."}, "notes": ["HSE06's band edges were sought on its k-mesh, at points where the ground state's bands lie at or near their edges, and where its own levels pointed to a narrower gap. So a place that symmetry doesn't fix is usually taken from those bands, and is only rough.", "The change that spin–orbit coupling makes to the gap is from HSE06 made self-consistent with it.", "In our tests on 16 gaps under 4 eV, HSE06 with the coupling was 0.2 eV narrower than measured on average, and it can be 1 eV narrower in an ionic crystal.", "Coordinates of k are in the reciprocal axes of the conventional cell.", "The remaining notes are on the crystal's structure and ground state.", "Nearly all the compounds of Ra from which the hull is built are copies of like elements' compounds, so a missing competing phase is likelier than usual."], "caution": "The crystal's structure or ground state is in some doubt; see the notes after the results.", "structure": {"cell": {"a": 14.656, "b": 6.085, "c": 5.891}, "sites": [["Ra", "8c", 0.12, 0.0145, 0], ["Al", "4a", 0, 0, 0.5246], ["Al", "4b", 0.25, 0.586, -0.0059], ["O", "4b", 0.25, 0.7467, 0.2459], ["O", "8c", 0.0066, 0.7349, 0.2269], ["O", "8c", 0.1392, 0.0329, 0.4898]], "relaxed_in": "r²SCAN", "starting_structure": "a guess, made by putting other elements into a known structure and scaling its cell"}, "values": {"band_gap_eV": 3.94, "gap_type": "indirect", "valence_top_at": "near k = (0, 0.42, 0.34)", "conduction_bottom_at": "Γ", "least_direct_gap_eV": 3.99, "least_direct_gap_at": "Γ", "band_gap_with_spin_orbit_eV": 3.87, "gap_type_with_spin_orbit": "direct, or nearly so", "least_direct_gap_with_spin_orbit_eV": 3.87}, "ground_state": {"method": "r²SCAN", "program": "dft", "energy_above_hull_meV_per_atom": 210, "band_gap_eV": 3.07, "band_gap_with_spin_orbit_eV": 3.04, "magnetic_order": "none"}, "notes_on_the_results": {"notes": ["The remaining notes are on the crystal's structure and ground state.", "The crystal's relaxation moved far from the starting structure."]}, "run_times": {"this_property": ["HSE06 single point with band energies (18 atoms, 32 k-points, bands at 5 k-points): 33 s on 32 vCPUs (Intel Xeon).", "HSE06 single point with band energies (18 atoms, 16 k-points, bands at 2 k-points): 35 s on 16 vCPUs (Intel Xeon).", "HSE06+SOC single point with band energies (18 atoms, 16 k-points, bands at 2 k-points): 10 min on 32 vCPUs (Intel Xeon).", "Together these used 5.9 vCPU-hours."]}}